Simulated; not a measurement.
{"series": "Planar faults in rock-salt TiN", "what_changes": "the fault or slip", "about": "These values are gathered from the members' own records, and the series may have further members that aren't given here. A pair of members is compared in the methods that have both. The methods disagree on it if two put it in opposite orders, each by more than any stated margin, and it's otherwise too close to tell if one is within that margin. Signs are counted likewise. A percentage is null where the mean size is within the margin. Agreement between methods doesn't show that they're right.", "quantities": [{"quantity": "the fault's energy, in mJ/m²", "methods_and_checks": ["r²SCAN relaxed a member in the DFT code, with plane waves and PAW, and any other functional is a single point on that structure, scaled to its own volume but for HSE06 and TASK. Boundaries of this sort haven't been checked against measurements."], "members": [{"member": "coherent twin boundary through the anions on (1 1 1)", "r2SCAN": 673.0, "PBEsol": 698.0, "RPBE": 597.0, "LDA": 734.0}, {"member": "coherent twin boundary through the cations on (1 1 1)", "r2SCAN": 437.0, "PBEsol": 396.0, "RPBE": 388.0, "LDA": 414.0}], "agreement": {"margin": 2.0, "all methods": {"on_each_member's_sign": {"agree": 2, "disagree": 0}, "on_each_pair's_order": {"agree": 1, "disagree": 0}}, "PBEsol against r2SCAN": {"on_each_member's_sign": {"agree": 2, "disagree": 0}, "on_each_pair's_order": {"agree": 1, "disagree": 0}, "mean_difference": -8.0, "mean_absolute_difference_as_percent_of_the_mean_size": 5.9, "mean_absolute_difference_in_changes_between_members_as_percent_of_their_mean_size": 28.0}, "RPBE against r2SCAN": {"on_each_member's_sign": {"agree": 2, "disagree": 0}, "on_each_pair's_order": {"agree": 1, "disagree": 0}, "mean_difference": -62.5, "mean_absolute_difference_as_percent_of_the_mean_size": 11.3, "mean_absolute_difference_in_changes_between_members_as_percent_of_their_mean_size": 11.4}, "LDA against r2SCAN": {"on_each_member's_sign": {"agree": 2, "disagree": 0}, "on_each_pair's_order": {"agree": 1, "disagree": 0}, "mean_difference": 19.0, "mean_absolute_difference_as_percent_of_the_mean_size": 7.6, "mean_absolute_difference_in_changes_between_members_as_percent_of_their_mean_size": 35.6}}}]}